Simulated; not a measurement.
{"formula": "RbTe3O6F", "space_group": "R-3", "property": "Bader charges", "method": {"name": "r²SCAN, with Bader's analysis of the density", "program": "our DFT code", "known_error": "In our tests on over 100 crystals, our DFT code's and VASP's mean charges of an element differed by 0.01 e in the median, and by about 0.3 e at most, in perchlorates, where our DFT code's match a calculation with all the electrons."}, "notes": ["A Bader charge is not an oxidation state: in a salt it's usually smaller, and in an alloy it also counts how the atoms share the space.", "Our own script averages the atoms' charges, and gives any maximum of the density on a bond between two like atoms of a non-metal or metalloid to those atoms.", "The values leave out spin–orbit coupling.", "The remaining notes are on the crystal's structure and ground state.", "The gap in r²SCAN is typically 20 to 30% too narrow, by our tests."], "values": {"mean_charges_e": {"Rb": 0.89, "Te": 2.43, "O": -1.23, "F": -0.8}, "mean_basin_volumes_Å3": {"Rb": 25.9, "Te": 18.4, "O": 16.0, "F": 13.8}}, "structure": {"cell": {"a": 9.496, "c": 14.714}, "sites": [["Rb", "6c", 0, 0, 0.1529], ["Te", "18f", 0.0166, 0.2646, 0.6305], ["O", "18f", 0.0309, 0.4732, 0.6234], ["O", "18f", 0.0347, 0.5701, 0.9237], ["F", "6c", 0, 0, 0.3456]], "relaxed_in": "r²SCAN", "starting_structure": "a guess, made by putting other elements into another crystal's structure, and relaxing or resizing it with learned potentials"}, "ground_state": {"method": "r²SCAN", "program": "our DFT code", "energy_above_hull_meV_per_atom": 0, "magnetic_order": "none"}, "run_times": {"this_property": ["Our DFT code, r²SCAN single point with Bader charges (22 atoms, 108 k-points): 6 s on 16 vCPUs (AMD EPYC)."]}}